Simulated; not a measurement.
{"formula": "Y3RhGa5", "space_group": "P-62m", "property": "orbital make-up of the electronic states", "method": {"name": "r²SCAN, with Löwdin's projections of the states", "program": "our DFT code", "known_error": "In our tests on 61 crystals, our DFT code and VASP agreed within 0.05 eV on a centre and 1 point on a share nine times in ten, but another choice of orbitals often changes a share by 10 to 60% of itself, and typically moves a centre by 0.1 eV, or by 0.3 for an early metal's d and 0.7 for a metal's p."}, "notes": ["Our DFT code projects the states on free atoms' orbitals, made orthogonal by Löwdin's method, and our own script averages over energy, so counts and shares are approximate.", "A shell's centre is the mean energy of the middle 80% of its filled states, over all its element's atoms, and its marks are the means around their 10% and 90% points. Its count includes its share of the bonds, so a formally empty shell has one too.", "Energies are from the Fermi level, and states are counted down to −12 eV, or −17 for Y 4d, Ga 4s and Ga 4p. A shell may have gaps between its marks, so its centre is a mean and needn't be a level. Weight in a distant band can pull a mark far out, and the centre too.", "Densities of states are of both spins, and are converged to about 5%, except beside narrow peaks and in dips. Those at the Fermi level are averaged over about 0.1 eV, so beside a steep edge they take in its tail.", "The rest of the states lies in shells that aren't named, such as most elements' outer s, or in no orbital, as between the atoms. Most metals' empty p shells aren't projected on, so their neighbours' counts and shares take in part of that weight.", "The d shell of Y is wide enough to take in part of the neighbours' states, so its weight in the filled states and at the Fermi level can be too high."], "structure": {"cell": {"a": 6.894, "c": 4.29}, "sites": [["Y", "3f", 0.4118, 0, 0], ["Rh", "1a", 0, 0, 0], ["Ga", "2d", "1/3", "2/3", 0.5], ["Ga", "3g", 0.7651, 0, 0.5]], "relaxed_in": "r²SCAN", "starting_structure": "a guess, made by putting other elements into another crystal's structure, and relaxing or resizing it with learned potentials"}, "values": {"filled_shells": {"Y 4d": {"electrons_per_atom": 2.0, "centre_eV": -2.18, "lower_mark_eV": -6.5, "upper_mark_eV": -0.4}, "Rh 4d": {"electrons_per_atom": 8.3, "centre_eV": -2.37, "lower_mark_eV": -3.7, "upper_mark_eV": -1.1}, "Ga 4s": {"electrons_per_atom": 1.0, "centre_eV": -6.58, "lower_mark_eV": -8.9, "upper_mark_eV": -2.9}, "Ga 4p": {"electrons_per_atom": 2.2, "centre_eV": -2.61, "lower_mark_eV": -6.9, "upper_mark_eV": -0.6}}, "states_at_the_fermi_level_per_eV_per_atom": 0.29, "mean_states_per_eV_per_atom_in_ranges_from_the_fermi_level": {"−1.5 to 0 eV": 0.65, "−0.3 to 0 eV": 0.39, "0 to 0.3 eV": 0.25, "0 to 1.5 eV": 0.31}, "shares_at_the_fermi_level_percent": {"Y 4d": 42, "Ga 4p": 38, "Rh 4d": 10, "Ga 4s": 4, "the rest": 6}, "states_at_the_fermi_level_per_eV_per_atom_of_its_element": {"Y 4d": 0.36, "Rh 4d": 0.27, "Ga 4s": 0.02, "Ga 4p": 0.2}}, "ground_state": {"method": "r²SCAN", "program": "our DFT code", "energy_above_hull_meV_per_atom": 0, "magnetic_order": "none"}, "notes_on_the_results": {"notes": ["Within 1.5 eV of the Fermi level the density of states, per eV and atom and averaged over about 0.1 eV, is highest (1.09) at −0.95 eV. Within 1.5 eV of the Fermi level it is lowest (0.24) at +0.15 eV."]}, "run_times": {"this_property": ["Our DFT code, r²SCAN single point with density of states (9 atoms, 288 k-points, 1,815-point k-mesh for the density of states): 72 s on 4 vCPUs (AMD EPYC)."]}}